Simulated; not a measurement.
{"material": "P-4m2 HgCdTe₂(001) [zincblende (100)] on Pnma Ca₂Si(100)", "family": "junctions of semiconductors and insulators", "design": {"substrate": "Ca2Si", "film": "HgCdTe2", "fit": 1}, "method": "One abrupt interface between two stoichiometric slabs in vacuum, at 0 K, with the film strained to the substrate. Indices are on the axes of each space group's standard setting. Each crystal was relaxed beforehand in r²SCAN+rVV10 in VASP. The learned potential PET-MAD ranked its faces and endings, and with D3 chose the arrangement, and but for magnetic metals and some other magnets set the film's thinning and inner displacements and each slab's far face, which DFT holds as they are. r²SCAN+rVV10 in our DFT code (PAW, 480 eV, dipole correction) relaxed up to 6 Å on each side of the interface, and the same atoms of each slab alone, for up to three pairs of endings. The values are those of the pair with the highest work of separation less the cost of its two cuts, which is the potential's less what the bare slabs gain in DFT. A further search with PET-MAD and D3 then tried HgCdTe₂(001) with endings that keep alternate atoms of a plane, as on a chessboard. Its best pair of endings was relaxed in the same way, with its next if that was within 0.5 J/m², unless the potential put them over 1.5 J/m² behind the first search's best. They're ranked against single points of the first search's leading pair on that build, whose relaxed bare substrate they use where they share it. In that ranking the cuts' costs are from the bare slabs' DFT energies. Any lead of under 0.4 J/m² then counts as a tie, as does one against a further pair that rests on the cost of a slab whose two faces are unlike. Band edges are those of the unstrained bulk crystals in HSE06, plus any spin–orbit shift, lined up by the atoms' potentials in each slab's middle, and followed to the interface along any field there. The spin–orbit shifts of HgCdTe₂ are HSE06's own, on that build. They're how far the whole zone's edges move, against the mean potential, when the coupling is turned on. A bare slab's levels follow its field only until a band edge reaches the Fermi level, but the dipole follows it all the way, as the joined cell's levels do.", "check_against_measurements": {"summary": "The valence offsets were compared with published measurements on 103 pairs, whatever face was measured, and the conduction offsets on 40, many of them derived from measured gaps. They were 0.91 and 0.93 eV off (root mean square). Half of the valence offsets were within 0.38 eV, but 19 missed by over 1 eV, and the worst by 3.9 eV. Sorted afterwards, those with a face that is said to be made neutral by a partly filled plane, or with a warning of a field, did no better than predicting no change, and those with a gap of over 6 eV were about 1.2 eV off. The work and the dipole are unchecked. About a fifth of the library was added after this comparison: most of its magnets, ordered alloys and semimetals, every crystal of over 24 atoms, and those with Pr, Nd or a noble gas.", "properties": {"valence offset": {"bar": "missed, with a mean error in a change of 0.92 eV, against a bar of 0.35 and 1.76 for predicting no change", "least_change_taken_as_resolved": "0.95 eV"}, "conduction offset": {"bar": "missed, with a mean error in a change of 0.70 eV, against a bar of 0.35 and 1.42 for predicting no change", "least_change_taken_as_resolved": "0.95 eV"}}}, "warnings": ["Under this face, HgCdTe₂'s ordered cell has planes with unlike shares of Hg and Cd, where a random alloy's are alike. So its bare levels and the values belong to this ordering and ending, and needn't be the alloy's.", "HgCdTe₂ is a small ordered cell, which stands for a crystal whose mixed atoms are usually disordered. Its gap and band edges may differ from a random one's by a few tenths of an eV.", "Nothing tests how far the two crystals would react in time, or whether this interface could be grown. Other faces, endings or oxygen contents can give very different values."], "caution": "Some of these results are doubtful; see the notes after them.", "substrate": {"formula": "Ca2Si", "space_group": "Pnma", "lattice_lengths_A": [7.59, 4.809, 8.998], "face": "(100)", "cells_in_the_ending": 1, "outer_planes_before_relaxing": "Ca, Ca at 1.0 Å, Si₂ at 1.8 Å, Ca at 2.5 Å (the cut goes through a plane of Ca₂, and leaves it partly filled, with Ca)", "on_the_relaxed_bare_face": "each element's outermost atom lies at a depth of 0.0 Å for Ca and 1.1 Å for Si", "hse06_gap_eV": 0.68, "r2scan_rvv10_gap_without_spin_orbit_coupling_eV": 0.5, "spin_orbit_coupling_included": false, "bare_ionisation_energy_eV": 2.46, "bare_electron_affinity_eV": 1.78}, "film": {"formula": "HgCdTe2", "space_group": "P-4m2", "lattice_lengths_A": [4.609, 4.609, 6.555], "face": "(001)", "cells_in_the_ending": 2, "outer_planes_before_relaxing": "Te, Hg₂ at 1.6 Å", "on_the_relaxed_bare_face": "each element's outermost atom lies at a depth of 0.0 Å for Te, 1.9 Å for Hg and 5.2 Å for Cd", "note": "The lattice lengths are the unstrained crystal's, and the bare levels the strained film's.", "hse06_gap_eV": 0.38, "r2scan_rvv10_gap_without_spin_orbit_coupling_eV": 0.29, "spin_orbit_coupling_included": true, "bare_ionisation_energy_eV": null, "bare_electron_affinity_eV": null}, "fit": "4 cells of HgCdTe₂(001) on 2 of Ca₂Si(100), with [010] along [001], in 86.5 Å² and 136 atoms; the film is strained by +4.3% and −2.4% in the plane and −1.4% along its normal", "values": {"valence_offset_eV": -0.31, "conduction_offset_eV": -0.61, "work_of_separation_J_per_m2": null, "shortest_distance_across_A": 2.56, "interface_dipole_eV": null, "alignment": "staggered (type II), with the lower conduction edge in HgCdTe₂ and the higher valence edge in Ca₂Si"}, "standard_errors": {"work_of_separation_J_per_m2": null, "valence_offset_eV": 0.37, "conduction_offset_eV": 0.37, "interface_dipole_eV": null, "shortest_distance_across_A": 0.05}, "definitions": {"valence_offset_eV": "The film's valence edge less the substrate's.", "conduction_offset_eV": "The film's conduction edge less the substrate's.", "work_of_separation_J_per_m2": "The energy to part the interface into two relaxed slabs, with the film still strained.", "shortest_distance_across_A": "The shortest distance between an atom of the substrate and one of the film.", "interface_dipole_eV": "How far joining raises the film's levels against the substrate's, from where a common vacuum level puts them.", "standard_errors": "Rough allowances for tied endings, a field in a slab, charge in r²SCAN's bands or a semimetal's gap on the k-mesh. They aren't statistical, and leave out the method's own error."}, "search": ["Ca₂Si ends, before relaxing and in one cell of its face, in Ca, Ca at 1.0 Å, Si₂ at 1.8 Å, Ca at 2.5 Å (the cut goes through a plane of Ca₂, and leaves it partly filled, with Ca)", "HgCdTe₂(001) is made neutral by a partly filled outer plane, and ends, before relaxing and in 2 cells of its face, in Te, Hg₂ at 1.6 Å", "HgCdTe₂'s indices are on its ordered cell's axes, and its (001) is the (100) face of its parent zincblende"], "other_endings": null, "bonding": "shortest distance across 2.56 Å (Hg–Si, the film's atom first); contacts within 1.17 times their covalent radii and 0.7 Å of both atoms' shortest: Hg–Si 3.5 per nm² at 2.56–2.67 Å, Te–Si 2.3 per nm² at 2.61–2.64 Å, Te–Ca 12.7 per nm² at 3.01–3.32 Å, Hg–Ca 9.2 per nm² at 3.08–3.49 Å", "structure": {"cell_A": [[0.0, 8.998, 0.0], [-9.618, 0.0, 0.0], [0.0, 0.0, 61.44]], "symbols": "Ca Ca Si Si Ca Ca Ca Ca Si Si Ca Ca Ca Ca Si Si Ca Ca Ca Ca Si Si Ca Ca Ca Ca Si Si Ca Ca Ca Ca Si Si Ca Ca Ca Ca Si Si Ca Ca Ca Ca Si Si Ca Ca Ca Ca Si Si Ca Ca Ca Ca Si Si Ca Ca Ca Ca Si Si Ca Ca Ca Ca Si Si Ca Ca Te Cd Cd Te Te Hg Hg Te Te Cd Cd Te Te Hg Hg Te Te Cd Cd Te Te Hg Hg Te Te Cd Cd Te Te Hg Hg Te Te Cd Cd Te Te Hg Hg Te Te Cd Cd Te Te Hg Hg Te Te Cd Cd Te Te Hg Hg Te Te Cd Cd Te Te Hg Hg Te", "substrate_atoms": 72, "positions_from_the_learned_potential_A": [[-3.61, 7.29, 6.68], [-3.61, 3.65, 7.16], [-1.2, 5.55, 7.8], [-3.61, 0.95, 8.22], [-1.2, 8.47, 8.85], [-1.2, 2.9, 9.74], [-3.6, 6.11, 10.1], [-3.61, 0.68, 11.18], [-1.2, 8.06, 11.84], [-3.61, 3.56, 11.89], [-1.2, 5.18, 12.59], [-1.2, 1.61, 13.62], [-3.61, 7.39, 13.91], [-3.61, 3.82, 14.93], [-1.2, 5.44, 15.63], [-3.61, 0.94, 15.68], [-1.2, 8.32, 16.38], [-1.2, 2.89, 17.41], [-3.61, 6.11, 17.7], [-3.61, 0.68, 18.73], [-1.2, 8.06, 19.43], [-3.61, 3.56, 19.48], [-1.2, 5.18, 20.18], [-1.2, 1.61, 21.2], [-3.61, 7.39, 21.5], [-3.61, 3.82, 22.52], [-1.2, 5.44, 23.22], [-3.64, 0.96, 23.27], [-1.22, 8.33, 23.8], [-1.26, 2.95, 25.03], [-3.48, 5.99, 25.62], [-3.64, 0.47, 26.23], [-1.06, 7.97, 26.65], [-3.41, 3.28, 27.17], [-1.14, 5.11, 28.44], [-1.59, 0.97, 28.85], [-8.42, 7.29, 6.68], [-8.42, 3.65, 7.16], [-6.01, 5.55, 7.8], [-8.42, 0.95, 8.22], [-6.01, 8.47, 8.85], [-6.01, 2.9, 9.74], [-8.41, 6.11, 10.1], [-8.42, 0.68, 11.18], [-6.01, 8.06, 11.84], [-8.42, 3.56, 11.89], [-6.01, 5.18, 12.59], [-6.01, 1.61, 13.62], [-8.42, 7.39, 13.91], [-8.42, 3.82, 14.93], [-6.01, 5.44, 15.63], [-8.42, 0.94, 15.68], [-6.01, 8.32, 16.38], [-6.01, 2.89, 17.41], [-8.42, 6.11, 17.7], [-8.42, 0.68, 18.73], [-6.01, 8.06, 19.43], [-8.42, 3.56, 19.48], [-6.01, 5.18, 20.18], [-6.01, 1.61, 21.2], [-8.42, 7.39, 21.5], [-8.42, 3.82, 22.52], [-6.01, 5.44, 23.22], [-8.4, 0.92, 23.17], [-6.02, 8.3, 23.89], [-5.89, 3.09, 25.14], [-8.51, 6.2, 25.3], [-8.43, 0.87, 26.18], [-6.29, 7.89, 26.96], [-8.42, 3.76, 26.73], [-6.51, 5.13, 28.73], [-6.01, 0.97, 29.2], [-9.25, 7.5, 54.76], [-4.4, 4.72, 52.68], [-9.22, 5.79, 52.67], [-2.01, 5.25, 51.26], [-2.0, 0.76, 51.26], [-6.8, 7.5, 49.52], [-2.02, 7.51, 49.52], [-9.22, 7.5, 48.0], [-4.42, 7.5, 48.0], [-4.41, 5.25, 46.31], [-9.22, 5.25, 46.31], [-2.01, 5.25, 44.79], [-2.01, 0.76, 44.79], [-6.82, 7.5, 43.07], [-2.01, 7.5, 43.07], [-9.22, 7.5, 41.54], [-4.42, 7.5, 41.54], [-4.41, 5.25, 39.85], [-9.22, 5.25, 39.85], [-2.01, 5.25, 38.32], [-2.01, 0.76, 38.32], [-6.82, 7.5, 36.61], [-2.01, 7.5, 36.61], [-9.22, 7.5, 35.08], [-4.42, 7.5, 35.08], [-4.33, 5.3, 33.34], [-9.3, 5.22, 33.36], [-2.02, 5.02, 31.59], [-2.02, 0.77, 31.81], [-8.6, 7.61, 28.28], [-0.52, 7.42, 30.63], [-4.31, 7.43, 28.62], [-4.45, 3.0, 54.76], [-9.21, 0.22, 52.68], [-4.41, 1.29, 52.67], [-6.82, 0.75, 51.26], [-6.81, 5.26, 51.26], [-2.0, 3.0, 49.52], [-6.83, 3.01, 49.52], [-4.42, 3.0, 48.0], [-9.22, 3.0, 48.0], [-9.22, 0.75, 46.31], [-4.41, 0.75, 46.31], [-6.82, 0.76, 44.79], [-6.82, 5.25, 44.79], [-2.01, 3.01, 43.07], [-6.82, 3.01, 43.07], [-4.42, 3.0, 41.54], [-9.22, 3.0, 41.54], [-9.22, 0.75, 39.85], [-4.41, 0.75, 39.85], [-6.82, 0.76, 38.32], [-6.82, 5.25, 38.32], [-2.01, 3.01, 36.61], [-6.82, 3.01, 36.61], [-4.42, 3.0, 35.08], [-9.22, 3.0, 35.08], [-9.34, 0.77, 33.44], [-4.33, 0.72, 33.44], [-6.84, 0.49, 32.08], [-6.88, 5.71, 31.89], [-3.87, 3.36, 29.66], [-5.99, 3.1, 31.48], [-8.64, 2.66, 29.08]], "relaxed_positions_A": [[-3.61, 7.29, 6.68], [-3.61, 3.65, 7.16], [-1.2, 5.55, 7.8], [-3.61, 0.95, 8.22], [-1.2, 8.47, 8.85], [-1.2, 2.9, 9.74], [-3.6, 6.11, 10.1], [-3.61, 0.68, 11.18], [-1.2, 8.06, 11.84], [-3.61, 3.56, 11.89], [-1.2, 5.18, 12.59], [-1.2, 1.61, 13.62], [-3.61, 7.39, 13.91], [-3.61, 3.82, 14.93], [-1.2, 5.44, 15.63], [-3.61, 0.94, 15.68], [-1.2, 8.32, 16.38], [-1.2, 2.89, 17.41], [-3.61, 6.11, 17.7], [-3.61, 0.68, 18.73], [-1.2, 8.06, 19.43], [-3.61, 3.56, 19.48], [-1.2, 5.18, 20.18], [-1.2, 1.61, 21.2], [-3.61, 7.39, 21.5], [-3.61, 3.82, 22.52], [-1.2, 5.44, 23.22], [-3.64, 0.97, 23.32], [-1.2, 8.33, 23.82], [-1.29, 2.92, 25.04], [-3.45, 5.97, 25.64], [-3.66, 0.46, 26.29], [-1.06, 7.97, 26.64], [-3.47, 3.27, 27.23], [-1.15, 5.09, 28.47], [-1.58, 0.93, 28.88], [-8.42, 7.29, 6.68], [-8.42, 3.65, 7.16], [-6.01, 5.55, 7.8], [-8.42, 0.95, 8.22], [-6.01, 8.47, 8.85], [-6.01, 2.9, 9.74], [-8.41, 6.11, 10.1], [-8.42, 0.68, 11.18], [-6.01, 8.06, 11.84], [-8.42, 3.56, 11.89], [-6.01, 5.18, 12.59], [-6.01, 1.61, 13.62], [-8.42, 7.39, 13.91], [-8.42, 3.82, 14.93], [-6.01, 5.44, 15.63], [-8.42, 0.94, 15.68], [-6.01, 8.32, 16.38], [-6.01, 2.89, 17.41], [-8.42, 6.11, 17.7], [-8.42, 0.68, 18.73], [-6.01, 8.06, 19.43], [-8.42, 3.56, 19.48], [-6.01, 5.18, 20.18], [-6.01, 1.61, 21.2], [-8.42, 7.39, 21.5], [-8.42, 3.82, 22.52], [-6.01, 5.44, 23.22], [-8.38, 0.93, 23.2], [-6.02, 8.3, 23.91], [-5.9, 3.08, 25.14], [-8.52, 6.19, 25.3], [-8.43, 0.88, 26.22], [-6.33, 7.89, 27.03], [-8.46, 3.77, 26.77], [-6.43, 5.07, 28.69], [-5.96, 1.02, 29.2], [-9.26, 7.49, 54.77], [-4.41, 4.71, 52.7], [-9.23, 5.79, 52.68], [-2.02, 5.25, 51.27], [-2.01, 0.75, 51.28], [-6.81, 7.5, 49.53], [-2.03, 7.5, 49.53], [-9.23, 7.49, 48.02], [-4.42, 7.49, 48.02], [-4.42, 5.24, 46.32], [-9.23, 5.24, 46.32], [-2.02, 5.25, 44.8], [-2.02, 0.75, 44.8], [-6.83, 7.5, 43.08], [-2.02, 7.5, 43.08], [-9.23, 7.49, 41.55], [-4.42, 7.49, 41.55], [-4.42, 5.24, 39.86], [-9.23, 5.24, 39.86], [-2.02, 5.25, 38.34], [-2.02, 0.75, 38.34], [-6.83, 7.5, 36.62], [-2.02, 7.5, 36.62], [-9.23, 7.49, 35.09], [-4.42, 7.49, 35.09], [-4.38, 5.3, 33.34], [-9.27, 5.22, 33.35], [-2.04, 5.04, 31.66], [-2.04, 0.72, 31.85], [-8.62, 7.63, 28.31], [-0.43, 7.38, 30.7], [-4.31, 7.46, 28.69], [-4.45, 2.99, 54.77], [-9.22, 0.21, 52.7], [-4.42, 1.29, 52.68], [-6.83, 0.75, 51.27], [-6.82, 5.25, 51.28], [-2.0, 3.0, 49.53], [-6.84, 3.0, 49.53], [-4.42, 3.0, 48.02], [-9.23, 3.0, 48.02], [-9.23, 0.75, 46.32], [-4.42, 0.75, 46.32], [-6.83, 0.75, 44.8], [-6.83, 5.25, 44.8], [-2.02, 3.0, 43.08], [-6.83, 3.0, 43.08], [-4.42, 3.0, 41.55], [-9.23, 3.0, 41.55], [-9.23, 0.75, 39.86], [-4.42, 0.75, 39.86], [-6.83, 0.75, 38.34], [-6.83, 5.25, 38.34], [-2.02, 3.0, 36.62], [-6.83, 3.0, 36.62], [-4.42, 3.0, 35.09], [-9.23, 3.0, 35.09], [-9.33, 0.77, 33.43], [-4.38, 0.71, 33.43], [-6.87, 0.46, 32.05], [-6.88, 5.71, 31.87], [-3.82, 3.35, 29.77], [-5.93, 3.09, 31.53], [-8.63, 2.66, 29.13]], "largest_force_eV_per_A": 0.021}, "notes_on_the_results": {"warnings": ["Ca₂Si's bare levels, and so the dipole, are those of its partly filled plane, and may be far from a real surface's. So may the line-up, where the crystals hardly bond.", "HgCdTe₂'s bare levels, and so the dipole, are those of its partly filled plane, and may be far from a real surface's. So may the line-up, where the crystals hardly bond.", "In r²SCAN's narrower gaps the two crystals' bands overlap, so charge that passes between them may make the offsets too small.", "The joined cell has rearranged, moving an atom of Hg in HgCdTe₂ by 2.6 Å, and another search could end elsewhere.", "The crystals have begun to react or mix, and the values include that. These atoms have lost at least half of their shortest bonds to their own crystal, and are bonded to the other: 2 Hg of HgCdTe₂ (from Te to Si) and 2 Te of HgCdTe₂ (from Hg to Si).", "Alone, the slab of HgCdTe₂ has rearranged, moving an atom of Hg by 1.4 Å. Its bare levels are that slab's, and the work is measured against it.", "Another arrangement ties with the reported one, so its values could have come first.", "A pair of endings that didn't go on to DFT is about as low in the potential, and the standard errors don't allow for it.", "The comparison with measurements was made on an earlier build than this pair's runs, and wasn't repeated on theirs.", "The comparison with measurements had no search of the whole zone, and took every spin–orbit shift from r²SCAN, so it doesn't test how the edges of HgCdTe₂ are found here."], "why_null": "Values of bare_ionisation_energy_eV, bare_electron_affinity_eV, work_of_separation_J_per_m2, interface_dipole_eV and other_endings that aren't known to be sound are left out."}, "run_times": ["structure search with the learned potential PET-MAD and D3 (136 atoms): 233 s on 16 vCPUs (AMD EPYC).", "r²SCAN+rVV10 potentials and edges of a bulk crystal in our DFT code, 2 runs (4 to 12 atoms): 4 to 7 s each on 16 vCPUs (AMD EPYC).", "HSE06 band edges of a bulk crystal in our DFT code, 2 runs (4 to 12 atoms): 8 to 19 s each on 16 vCPUs (AMD EPYC, Intel Xeon).", "r²SCAN+rVV10 relaxation of a slab in our DFT code, 3 runs (64 to 136 atoms): 54 to 557 s each on 16 vCPUs (AMD EPYC, Intel Xeon).", "r²SCAN+rVV10 single point of a slab in our DFT code, 3 runs (64 to 136 atoms): 37 to 293 s each on 16 vCPUs (AMD EPYC).", "structure search with the learned potential PET-MAD and D3 (136 atoms): 335 s on 16 vCPUs (AMD EPYC).", "r²SCAN+rVV10 single point of a slab in our DFT code, 3 runs (136 atoms): 197 to 282 s each on 16 vCPUs (AMD EPYC, Intel Xeon).", "r²SCAN+rVV10 single point of a slab in our DFT code, 4 runs (64 to 72 atoms): 63 to 123 s each on 8 vCPUs (AMD EPYC, Intel Xeon).", "potentials and band edges of a bulk crystal in our DFT code, in r²SCAN+rVV10, 2 runs (4 to 12 atoms): 4 to 8 s each on 16 vCPUs (AMD EPYC, Intel Xeon).", "r²SCAN+rVV10 relaxation of a slab in our DFT code, 2 runs (136 atoms): 280 to 708 s each on 16 vCPUs (AMD EPYC, Intel Xeon).", "r²SCAN+rVV10 relaxation of a slab in our DFT code, 2 runs (64 atoms): 96 to 103 s each on 8 vCPUs (AMD EPYC).", "energies of bare slabs, with their faces cut and relaxed, in the learned potential PET-MAD with D3, 2 runs (64 atoms): 50 to 54 s each on 4 vCPUs (AMD EPYC).", "HSE06 band edges of Ca₂Si, at listed points and over the zone, in our DFT code (12 atoms): 16 s on 16 vCPUs (Intel Xeon).", "HSE06 band edges of HgCdTe₂, at listed points and over the zone, in our DFT code (4 atoms): 13 s on 16 vCPUs (AMD EPYC).", "HSE06 band edges of HgCdTe₂ over the zone, without and with spin–orbit coupling, each started from r²SCAN, in our DFT code (4 atoms): 36 s on 16 vCPUs (Intel Xeon)."]}